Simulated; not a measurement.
{"formula": "Gd5Sn3O", "space_group": "P6_3/mcm", "property": "altermagnetism and spin splitting", "method": {"name": "r²SCAN", "program": "dft", "known_error": "Its classing of a given order agreed with a second analysis for all 137 antiferromagnets in our tests, so it is as sure as the calculated order and structure."}, "notes": ["These values belong to the calculated collinear order, which may well not be the real one, and another order would have others.", "The values leave out spin–orbit coupling.", "The remaining notes are on the crystal's structure and ground state.", "r²SCAN can choose the wrong magnetic order in a metal."], "caution": "The crystal's structure or ground state is in some doubt; see the notes after the results.", "structure": {"cell": {"a": 9.02, "c": 6.412}, "sites": [["Gd", "4d", "1/3", "2/3", 0], ["Gd", "6g", 0.2238, 0, 0.25], ["Sn", "6g", 0.6018, 0, 0.25], ["O", "2b", 0, 0, 0]], "relaxed_in": "r²SCAN", "starting_structure": "a guess, made by putting other elements into a known structure and scaling its cell"}, "values": {"is_altermagnet": false, "largest_spin_moment_within_a_sphere_μB": 7.31, "best_other_order_less_best_altermagnet_meV_per_magnetic_atom": -30}, "ground_state": {"method": "r²SCAN", "program": "dft", "energy_above_hull_meV_per_atom": 47, "magnetic_order": "antiferromagnetic", "kind_of_order_is_decided_in_this_method": false}, "notes_on_the_results": {"notes": ["In the calculated order, spins are parallel out to 3.21 Å, and opposed in 2/3 of the Gd2–Gd2 pairs at 3.50 Å and in 1/3 at 3.79 Å. An element's sites are numbered as they come in the structure. The real crystal's pattern can be another.", "It isn't an altermagnet, since a translation takes one spin's atoms to the other's, which makes the two spins' bands the same at every k-point. Of the orders that were searched, the best altermagnet lies 30 meV per Gd higher. That compares the best order of each sort on the structure and k-points of the search's rougher runs, and so leaves out what each gains by relaxing.", "The remaining notes are on the crystal's structure and ground state.", "The crystal lies 47 meV per atom above another structure of this formula, one built by analogy with a form of Ce₅Pb₃O, in space group I4/mcm.", "The magnetic order is undecided, since the lowest states are too close to rank with confidence.", "In its magnetic order, a distortion strains the crystal by up to 0.3% and shifts atoms by up to 0.03 Å, which is averaged out in the structure that is given."]}}